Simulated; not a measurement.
{"reaction": "MoCl5 + cyclo[OSiH2OSiH2] → Mo(OSiH2OSiH2Cl)Cl4", "site": "cyclo[OSiH2OSiH2] stands for a siloxane ring of two Si. The surface is silica.", "what": "Exchange, which opens the ring. It breaks Mo–Cl and Si–O, and makes Mo–O and Si–Cl.", "about": "In area-selective deposition, unwanted growth often starts at a few sites or flaws of the surface that should stay bare. This is one first reaction at such a site, of a precursor, a fragment of one, an inhibitor, a co-reactant or a by-product. The second reactant is a small molecule that stands for one site of a surface, and its other groups only cap the bonds that would go on into the solid. It's free in the gas, so it lacks the solid's stiffness, crowding and neighbouring sites, and a cap that bends round and binds can set a value or a trend. Each molecule is taken as a monomer, though some dimerise, as many of Al's do. The entropies and rates are those of two free molecules, so they don't give a chance of sticking to a surface. The reaction was listed by rule, so the same pair may react faster in another way, and its molecules may never have been made. A complex may be held by a cap, and needn't be the lowest. Formulas show which atoms were joined at the start, and no multiple bonds.", "method": {"program": "PySCF 2.15.1, in Gaussian basis sets with density fitting. Elements beyond Kr have scalar-relativistic core potentials, and lighter ones no relativity.", "search": "The learned potential OrbMol-v2 searched each molecule's shapes, conformers and spins. It sought the path from random guesses with the bonds half made, and by drawing the free molecules together, and followed each saddle down on both sides. Isomers of one complex are taken to interconvert freely.", "structures": "The lowest few forms of each molecule and the lowest path's saddles were relaxed in ωB97X-D3(BJ), in def2-TZVP with def2-SVP on C and H. So were that path's intermediates, and the reactants' complex and the deepest one where the potential binds them by over 34 kJ/mol, in one whole spin. That functional also gave the harmonic vibrations (by finite differences), the dipoles, the Mayer bond orders and the Hirshfeld charges, whose free atoms are spherical, spin-restricted Hartree–Fock ones.", "energies": "Single points on those structures in def2-TZVPD, with no counterpoise correction. ωB97M-V is the main method, and each molecule has the spin that is lowest in it. Open shells are unrestricted, and so is a singlet saddle, pair's complex or molecule with a partly filled d shell, where ωB97X-D3(BJ) finds that lower. Those states were tested for stability only in that functional, from which the others start. The d⁰ molecules of Cr, Ru and Os were tested too, unless a doubt says otherwise, but are taken as open shells only where all four functionals prefer that by 8 kJ/mol or more, since exact exchange favours it. Other singlet molecules are restricted and untested. r²SCAN has no exact exchange, and usually puts barriers too low. Spin–orbit coupling is left out, but for the levels of free O, OH and halogen atoms, which are from separate first-order PBE0 runs in our DFT code.", "thermal_terms": "Ideal gases at 1 bar, of rigid rotors with unscaled harmonic vibrations, each in one conformer. The entropy of modes under about 100 cm⁻¹ is damped by Grimme's formula. All the methods share these terms.", "rates": "Transition-state theory from the free reactants over each saddle, with Eckart's tunnelling. That is in series with their meeting, as hard spheres 5 Å across, and with the products' parting, by detailed balance with such a meeting (or for a single product, with its falling apart at kT/h). They're forward rates, in the limit of high pressure, with any complex in a steady state. An error of 10 kJ/mol changes one eightfold at 300 °C. The shared entropies' error can be tenfold too, and isn't in the spread."}, "known_errors": ["Against measurements on small molecules, ωB97M-V missed three of our five marks. Its reaction enthalpies are off by 7 kJ/mol on average (8%) in 27 cases with no transition metal, which passed, and by 20 (24%) in 14 with one, which missed. Its 16 rates of abstraction are off threefold on average, which passed. Its 12 other rates are off twentyfold, and their changes between like cases by 106%, which missed. The worst are its only two of transition metals: Ti(NMe2)4 with NH3 is ten million times too slow, for no known reason, and Fe(CO)4 with H2, which changes spin, 20,000 times too fast. Its 20 activation energies are off by 7 kJ/mol (42%), which missed. In that order CCSD(T), which lacks that Ti case, is off by 6%, 16%, elevenfold, eightfold and 21%. Four more cases have no calculated rate. Nearly all the rates are of silanes and germanes, and none is of Mo, W, Ru, Rh or Ir, nor of an exchange between centres, a silylation, an addition to an oxo or a transfer of O.", "In 47 random cases with a rate, most of them small, a separate search from other random starts gave one over ten times higher in 1 (2%), by 300,000 times, and over ten times lower in 2.", "DFT refines only the potential's lowest saddle for a stage, unless that fails. ", "No site's model was checked against a measurement on a surface. So a small difference between two sites may be chance."], "molecules": {"MoCl5": {"spin": "doublet", "reacting_bonds": ["Mo–Cl 2.28 Å, order 1.13"], "charges_e": ["Mo +0.65"], "dipole_D": 1.23, "symmetry_number": 2}, "cyclo[OSiH2OSiH2]": {"spin": "singlet", "reacting_bonds": ["Si–O 1.68 Å, order 1.06"], "charges_e": ["Si +0.50"], "dipole_D": 0.0, "symmetry_number": 4}, "Mo(OSiH2OSiH2Cl)Cl4": {"spin": "doublet", "reacting_bonds": ["Mo–O 1.77 Å, order 1.14", "Si–Cl 2.04 Å, order 1.16"], "charges_e": ["Mo +0.75", "Si +0.42"], "dipole_D": 3.19, "symmetry_number": 1}}, "the_parted_bond_in_the_product": "Mo–Cl 5.41 Å, order 0.00", "reaction_enthalpy_at_298_K_kJ_mol": {"ωB97M-V": -163.6, "PW6B95-D3(BJ)": -152.4, "PBE0-D3(BJ)": -157.2, "r²SCAN-D4": -152.4, "range": "11.2 kJ/mol, 7% of their mean size", "signs": "agree"}, "of_which_zero_point_kJ_mol": 3.9, "reaction_entropy_at_298_K_J_mol_K": -148.7, "ωB97M-V_reaction_free_energy_at_1_bar_kJ_mol": {"100 °C": -106.8, "200 °C": -90.2, "300 °C": -73.6, "400 °C": -56.9}, "paths": [{"whole_spin": "doublet", "tries": 192, "path": "The lowest found. A lower one may exist.", "stages": [{"saddle_between": "the reactants' complex and the product, by descents in DFT", "imaginary_mode_cm-1": "162i", "enthalpy_over_the_free_reactants_at_298_K_kJ_mol": {"ωB97M-V": -42.1, "PW6B95-D3(BJ)": -43.6, "PBE0-D3(BJ)": -43.7, "r²SCAN-D4": -39.3, "range": "4.4 kJ/mol, 10% of their mean size", "signs": "agree"}, "of_which_zero_point_kJ_mol": 3.5, "entropy_at_298_K_J_mol_K": -177.1, "parting": ["Mo–Cl 2.51 Å, order 0.61", "Si–O 1.93 Å, order 0.52"], "forming": ["Mo–O 1.97 Å, order 0.54", "Si–Cl 2.30 Å, order 0.66"], "charge_on_the_first_reactants_atoms_e": 0.02, "spin_on_them": 0.99, "structure_Å": "Mo 0.00 0.00 0.00; Cl -0.10 2.28 -0.15; Cl -2.01 -0.15 -1.49; Cl 2.06 0.12 0.86; Cl 0.19 -2.30 -0.09; Cl -1.44 -0.09 1.67; O 0.68 -0.67 -4.09; Si -0.64 0.07 -3.33; H -1.73 -0.58 -4.11; H -0.64 1.53 -3.47; O 0.62 0.00 -1.87; Si 1.78 -0.70 -2.88; H 2.19 -2.04 -2.43; H 2.92 0.23 -3.04"}], "lowest_complexes_found": [{"what": "the reactants' complex", "enthalpy_over_the_free_reactants_at_298_K_kJ_mol": {"ωB97M-V": -84.5, "PW6B95-D3(BJ)": -84.4, "PBE0-D3(BJ)": -81.0, "r²SCAN-D4": -77.0, "range": "7.5 kJ/mol, 9% of their mean size", "signs": "agree"}, "entropy_at_298_K_J_mol_K": -162.2, "parting": ["Mo–Cl 2.31 Å, order 1.03", "Si–O 1.71 Å, order 0.81"], "forming": ["Mo–O 2.15 Å, order 0.29", "Si–Cl 3.08 Å, order 0.08"], "charge_on_the_first_reactants_atoms_e": -0.07, "spin_on_them": 1.0}]}], "rates": {"°C": [100, 200, 300, 400], "log10_rate_constant_cm3_per_molecule_and_s": {"ωB97M-V": [-10.0, -10.9, -11.6, -12.0], "PW6B95-D3(BJ)": [-9.9, -10.8, -11.5, -11.9], "PBE0-D3(BJ)": [-9.9, -10.8, -11.5, -11.9], "r²SCAN-D4": [-10.3, -11.2, -11.9, -12.3], "range": [0.4, 0.4, 0.4, 0.4]}, "ωB97M-V_log10_chance_per_collision": [-0.4, -1.4, -2.1, -2.6], "ωB97M-V_limited_at_300_°C_by": "a saddle", "ωB97M-V_tunnelling_factor_at_the_highest_saddle": [1.0, 1.0, 1.0, 1.0]}, "doubts": ["Some of these results are doubtful; see the notes after them."], "notes_on_the_results": {"doubts": ["Its highest saddle lies below the free reactants in electronic energy, where transition-state theory overstates the rate. No barrier was sought on the way into the complex before it."]}, "run_times": ["search over shapes, conformers and spins, with the learned potential OrbMol-v2, 3 runs (6 to 14 atoms): 16 to 82 s each on 4 vCPUs (AMD EPYC, Intel Xeon).", "ωB97X-D3(BJ) relaxations and vibrations, and single points in four functionals, in PySCF, 2 runs (6 to 14 atoms): 1,621 to 5,720 s each on 16 vCPUs (AMD EPYC).", "ωB97X-D3(BJ) relaxations and vibrations, and single points in four functionals, in PySCF (8 atoms): 87 s on 8 vCPUs (AMD EPYC).", "search for a reaction's path, with the learned potential OrbMol-v2, 2 runs (14 atoms): 275 to 496 s each on 16 vCPUs (AMD EPYC, Intel Xeon).", "ωB97X-D3(BJ) saddle search and vibrations, and single points in four functionals, in PySCF (14 atoms): 7,572 s on 16 vCPUs (AMD EPYC).", "ωB97X-D3(BJ) relaxation of a complex, its vibrations, and single points in four functionals, in PySCF (14 atoms): 3,420 s on 16 vCPUs (AMD EPYC)."]}